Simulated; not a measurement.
{"material": "P6₃/mmc Li₃P(0001) on Fm-3m CaF₂(111)", "family": "junctions of semiconductors and insulators", "design": {"substrate": "CaF2", "film": "Li3P", "fit": 1}, "method": "One abrupt interface between two stoichiometric slabs in vacuum, at 0 K, with the film strained to the substrate. Indices are on the axes of each space group's standard setting. Each crystal was relaxed beforehand in r²SCAN+rVV10 in VASP. The learned potential PET-MAD ranked its faces and endings, and with D3 chose the arrangement, and but for magnetic metals and some other magnets set the film's thinning and inner displacements and each slab's far face, which DFT holds as they are. r²SCAN+rVV10 in our DFT code (PAW, 480 eV, dipole correction) relaxed up to 6 Å on each side of the interface, and the same atoms of each slab alone, for up to three pairs of endings. The values are those of the pair with the highest work of separation less the cost of its two cuts, which is the potential's less what the bare slabs gain in DFT. Band edges are those of the unstrained bulk crystals in HSE06, plus any spin–orbit shift from r²SCAN in VASP, lined up by the atoms' potentials in each slab's middle, and followed to the interface along any field there.", "check_against_measurements": {"summary": "The valence offsets were compared with published measurements on 103 pairs, whatever face was measured, and the conduction offsets on 40, many of them derived from measured gaps. They were 0.91 and 0.93 eV off (root mean square). Half of the valence offsets were within 0.38 eV, but 19 missed by over 1 eV, and the worst by 3.9 eV. Sorted afterwards, those with a face that is said to be made neutral by a partly filled plane, or with a warning of a field, did no better than predicting no change, and those with a gap of over 6 eV were about 1.2 eV off. The work and the dipole are unchecked. About a fifth of the library was added after this comparison: most of its magnets, ordered alloys and semimetals, every crystal of over 24 atoms, and those with Pr, Nd or a noble gas.", "properties": {"valence offset": {"bar": "missed, with a mean error in a change of 0.92 eV, against a bar of 0.35 and 1.76 for predicting no change", "least_change_taken_as_resolved": "0.95 eV"}, "conduction offset": {"bar": "missed, with a mean error in a change of 0.70 eV, against a bar of 0.35 and 1.42 for predicting no change", "least_change_taken_as_resolved": "0.95 eV"}}}, "known_limit": "Our DFT code often warns that a k-mesh, which is shifted off Γ, lacks the crystal's symmetry. For 107 bulk crystals with that warning, the HSE06 gaps were within 0.1 eV of VASP's. Its effect on the slabs is untested.", "warnings": ["Nothing tests how far the two crystals would react in time, or whether this interface could be grown. Other faces, endings or oxygen contents can give very different values."], "substrate": {"formula": "CaF2", "space_group": "Fm-3m", "lattice_lengths_A": [5.427, 5.427, 5.427], "face": "(111)", "cells_in_the_ending": 1, "outer_planes_before_relaxing": "F, Ca at 0.8 Å, F at 1.6 Å", "on_the_relaxed_bare_face": "each element's outermost atom lies at a depth of 0.0 Å for F and 0.8 Å for Ca", "hse06_gap_eV": 9.49, "r2scan_rvv10_gap_without_spin_orbit_coupling_eV": 7.94, "spin_orbit_coupling_included": false, "bare_ionisation_energy_eV": 9.65, "bare_electron_affinity_eV": 0.16}, "film": {"formula": "Li3P", "space_group": "P6_3/mmc", "lattice_lengths_A": [4.221, 4.221, 7.534], "face": "(0001)", "cells_in_the_ending": 1, "outer_planes_before_relaxing": "Li, LiP at 1.3 Å, Li at 2.5 Å", "on_the_relaxed_bare_face": "each element's outermost atom lies at a depth of 0.0 Å for Li and 1.1 Å for P", "note": "The lattice lengths are the unstrained crystal's, and the bare levels the strained film's.", "hse06_gap_eV": 1.28, "r2scan_rvv10_gap_without_spin_orbit_coupling_eV": 1.05, "spin_orbit_coupling_included": false, "bare_ionisation_energy_eV": 3.64, "bare_electron_affinity_eV": 2.35}, "fit": "3 cells of Li₃P(0001) on 4 of CaF₂(111), with [01-10] along [10-1], in 51.0 Å² and 144 atoms; the film is strained by +5.0% and +5.0% in the plane and −0.1% along its normal", "values": {"valence_offset_eV": 6.03, "conduction_offset_eV": -2.17, "work_of_separation_J_per_m2": 0.57, "shortest_distance_across_A": 1.9, "interface_dipole_eV": 0.02, "alignment": "straddling (type I), with the lower conduction edge in Li₃P and the higher valence edge in Li₃P"}, "standard_errors": {}, "definitions": {"valence_offset_eV": "The film's valence edge less the substrate's.", "conduction_offset_eV": "The film's conduction edge less the substrate's.", "work_of_separation_J_per_m2": "The energy to part the interface into two relaxed slabs, with the film still strained.", "shortest_distance_across_A": "The shortest distance between an atom of the substrate and one of the film.", "interface_dipole_eV": "How far joining raises the film's levels against the substrate's, from where a common vacuum level puts them."}, "search": ["the learned potential PET-MAD, with D3's dispersion, relaxed 32 placings, and has a work of separation of 0.87 J/m² for this one", "CaF₂ ends, before relaxing and in one cell of its face, in F, Ca at 0.8 Å, F at 1.6 Å", "Li₃P ends, before relaxing and in one cell of its face, in Li, LiP at 1.3 Å, Li at 2.5 Å"], "other_endings": [], "bonding": "shortest distance across 1.90 Å (Li–F, the film's atom first); contacts within 1.17 times their covalent radii and 0.7 Å of both atoms' shortest: Li–F 7.8 per nm² at 1.90–1.99 Å", "structure": {"cell_A": [[7.675, 0.0, 0.0], [-3.837, 6.647, 0.0], [0.0, 0.0, 53.76]], "symbols": "F Ca F F Ca F F Ca F F Ca F F Ca F F Ca F F Ca F F Ca F F Ca F F Ca F F Ca F F Ca F F Ca F F Ca F F Ca F F Ca F F Ca F F Ca F F Ca F F Ca F F Ca F F Ca F F Ca F F Ca F Li Li P Li Li Li P Li Li Li P Li Li Li P Li Li Li P Li Li Li P Li Li Li P Li Li Li P Li Li Li P Li Li Li P Li Li Li P Li Li Li P Li Li Li P Li Li Li P Li Li Li P Li Li Li P Li Li Li P Li Li Li P Li", "substrate_atoms": 72, "positions_from_the_learned_potential_A": [[0.0, 0.0, 6.83], [1.92, 1.11, 7.64], [0.0, 2.22, 8.43], [1.92, 1.11, 9.98], [-0.0, 2.21, 10.76], [3.84, 6.64, 11.55], [0.0, 2.22, 13.12], [0.0, 0.0, 13.9], [1.92, 1.11, 14.69], [0.0, 0.0, 16.25], [1.92, 1.11, 17.04], [0.0, 2.22, 17.82], [1.92, 1.11, 19.43], [-0.01, 2.22, 20.14], [-0.0, 0.01, 20.97], [0.02, 2.22, 22.53], [-0.0, 0.0, 23.21], [1.97, 0.88, 24.16], [-1.91, 3.33, 6.83], [0.0, 4.43, 7.64], [-1.91, 5.54, 8.43], [0.0, 4.43, 9.98], [-1.92, 5.54, 10.76], [5.76, 3.32, 11.55], [-1.92, 5.54, 13.12], [-1.92, 3.32, 13.9], [0.0, 4.43, 14.69], [-1.92, 3.32, 16.25], [-0.0, 4.43, 17.04], [-1.92, 5.54, 17.82], [-0.0, 4.44, 19.44], [-1.91, 5.54, 20.14], [5.74, 3.31, 21.01], [-1.93, 5.52, 22.53], [-1.96, 3.41, 23.32], [-0.0, 4.44, 24.19], [3.84, 0.0, 6.83], [5.76, 1.11, 7.64], [3.84, 2.22, 8.43], [5.76, 1.11, 9.98], [3.83, 2.21, 10.76], [0.0, 6.64, 11.55], [3.84, 2.22, 13.12], [3.84, -0.0, 13.9], [5.76, 1.11, 14.69], [3.84, -0.0, 16.25], [5.76, 1.11, 17.04], [3.84, 2.22, 17.82], [5.75, 1.11, 19.43], [3.84, 2.22, 20.15], [3.83, 0.02, 21.02], [3.84, 2.22, 22.64], [0.09, 6.64, 23.32], [5.92, 1.27, 24.16], [1.92, 3.33, 6.83], [3.84, 4.43, 7.64], [1.92, 5.54, 8.43], [3.84, 4.43, 9.98], [1.92, 5.54, 10.76], [1.92, 3.32, 11.55], [1.92, 5.54, 13.12], [1.92, 3.32, 13.9], [3.84, 4.43, 14.69], [1.92, 3.32, 16.25], [3.84, 4.43, 17.04], [1.92, 5.54, 17.82], [3.84, 4.43, 19.43], [1.91, 5.54, 20.13], [1.93, 3.32, 21.02], [1.91, 5.56, 22.53], [1.86, 3.26, 23.32], [3.61, 4.5, 24.16], [1.28, 2.23, 46.93], [3.84, 2.22, 45.7], [2.56, 0.01, 45.81], [1.28, 2.22, 44.47], [2.56, 0.01, 43.29], [3.84, 2.23, 42.02], [1.29, 2.23, 42.02], [2.56, 0.01, 40.75], [1.29, 2.23, 39.52], [3.85, 2.23, 38.25], [2.57, 0.01, 38.25], [1.29, 2.23, 36.98], [2.57, 0.01, 35.76], [3.84, 2.23, 34.49], [1.29, 2.23, 34.49], [2.56, 0.01, 33.22], [1.29, 2.23, 32.0], [3.84, 2.22, 30.78], [2.56, 0.0, 30.77], [1.39, 2.01, 29.46], [-0.94, 6.16, 28.26], [3.84, 2.22, 27.18], [1.19, 2.3, 27.03], [2.09, 0.3, 25.91], [-2.55, 4.44, 46.93], [0.01, 4.44, 45.7], [-1.28, 2.22, 45.81], [-2.56, 4.44, 44.47], [-1.28, 2.22, 43.29], [0.01, 4.44, 42.02], [-2.55, 4.44, 42.02], [-1.27, 2.22, 40.75], [-2.55, 4.44, 39.52], [0.01, 4.44, 38.25], [-1.27, 2.22, 38.25], [-2.55, 4.44, 36.98], [-1.27, 2.23, 35.76], [0.01, 4.44, 34.49], [-2.55, 4.44, 34.49], [-1.27, 2.22, 33.22], [-2.55, 4.44, 32.0], [0.01, 4.44, 30.72], [-1.27, 2.22, 30.77], [4.89, 4.44, 29.46], [-1.01, 2.75, 28.26], [0.0, 4.43, 26.14], [-2.44, 4.48, 27.03], [6.37, 1.67, 25.92], [5.12, 0.01, 46.93], [0.01, 0.01, 45.7], [2.56, 4.44, 45.81], [5.12, 0.01, 44.47], [2.56, 4.44, 43.29], [0.01, 0.01, 42.02], [5.12, 0.01, 42.02], [2.56, 4.44, 40.75], [5.12, 0.01, 39.52], [0.01, 0.01, 38.25], [2.57, 4.44, 38.25], [5.12, 0.01, 36.98], [2.57, 4.44, 35.76], [0.01, 0.01, 34.49], [5.12, 0.01, 34.49], [2.56, 4.44, 33.22], [5.12, 0.01, 32.0], [0.01, 0.01, 30.84], [2.56, 4.44, 30.77], [5.25, 0.2, 29.46], [1.97, 4.4, 28.27], [0.01, 0.0, 27.53], [1.27, 6.53, 27.03], [3.05, 4.68, 25.92]], "relaxed_positions_A": [[0.0, 0.0, 6.83], [1.92, 1.11, 7.64], [0.0, 2.22, 8.43], [1.92, 1.11, 9.98], [-0.0, 2.21, 10.76], [3.84, 6.64, 11.55], [0.0, 2.22, 13.12], [0.0, 0.0, 13.9], [1.92, 1.11, 14.69], [0.0, 0.0, 16.25], [1.92, 1.11, 17.04], [0.0, 2.22, 17.82], [1.92, 1.11, 19.39], [-0.0, 2.22, 20.16], [0.0, 0.0, 20.92], [0.03, 2.2, 22.48], [0.0, 0.0, 23.21], [1.99, 0.88, 24.07], [-1.91, 3.33, 6.83], [0.0, 4.43, 7.64], [-1.91, 5.54, 8.43], [0.0, 4.43, 9.98], [-1.92, 5.54, 10.76], [5.76, 3.32, 11.55], [-1.92, 5.54, 13.12], [-1.92, 3.32, 13.9], [0.0, 4.43, 14.69], [-1.92, 3.32, 16.25], [0.0, 4.43, 17.04], [-1.92, 5.54, 17.82], [0.0, 4.43, 19.39], [-1.91, 5.54, 20.16], [5.75, 3.32, 20.98], [-1.94, 5.52, 22.48], [-1.99, 3.44, 23.35], [0.0, 4.43, 24.08], [3.84, 0.0, 6.83], [5.76, 1.11, 7.64], [3.84, 2.22, 8.43], [5.76, 1.11, 9.98], [3.83, 2.21, 10.76], [0.0, 6.64, 11.55], [3.84, 2.22, 13.12], [3.84, 0.0, 13.9], [5.76, 1.11, 14.69], [3.84, 0.0, 16.25], [5.76, 1.11, 17.04], [3.84, 2.22, 17.82], [5.75, 1.11, 19.39], [3.84, 2.22, 20.19], [3.84, 0.01, 20.98], [3.84, 2.22, 22.58], [0.14, 6.65, 23.35], [5.92, 1.29, 24.07], [1.92, 3.33, 6.83], [3.84, 4.43, 7.64], [1.92, 5.54, 8.43], [3.84, 4.43, 9.98], [1.92, 5.54, 10.76], [1.92, 3.32, 11.55], [1.92, 5.54, 13.12], [1.92, 3.32, 13.9], [3.84, 4.43, 14.69], [1.92, 3.32, 16.25], [3.84, 4.43, 17.04], [1.92, 5.54, 17.82], [3.84, 4.43, 19.39], [1.91, 5.53, 20.16], [1.93, 3.32, 20.98], [1.92, 5.57, 22.48], [1.85, 3.2, 23.35], [3.61, 4.48, 24.07], [1.28, 2.22, 46.85], [3.84, 2.22, 45.63], [2.56, 0.0, 45.74], [1.28, 2.22, 44.4], [2.56, 0.0, 43.21], [3.84, 2.22, 41.94], [1.29, 2.22, 41.94], [2.56, 0.0, 40.67], [1.28, 2.22, 39.45], [3.85, 2.22, 38.18], [2.56, 0.0, 38.18], [1.29, 2.22, 36.91], [2.56, 0.01, 35.69], [3.84, 2.22, 34.42], [1.29, 2.22, 34.42], [2.56, 0.0, 33.15], [1.28, 2.22, 31.93], [3.84, 2.22, 30.77], [2.56, 0.01, 30.66], [1.44, 1.99, 29.35], [-0.93, 6.11, 28.2], [3.84, 2.22, 27.13], [1.2, 2.32, 26.88], [2.14, 0.3, 25.87], [-2.55, 4.44, 46.85], [0.0, 4.43, 45.63], [-1.28, 2.22, 45.74], [-2.56, 4.43, 44.4], [-1.28, 2.22, 43.21], [0.01, 4.44, 41.94], [-2.55, 4.44, 41.94], [-1.27, 2.22, 40.67], [-2.55, 4.44, 39.45], [0.01, 4.44, 38.18], [-1.27, 2.22, 38.18], [-2.55, 4.44, 36.91], [-1.27, 2.22, 35.69], [0.01, 4.44, 34.42], [-2.55, 4.44, 34.42], [-1.27, 2.22, 33.15], [-2.55, 4.44, 31.93], [0.01, 4.44, 30.68], [-1.27, 2.22, 30.66], [4.85, 4.42, 29.36], [-0.98, 2.79, 28.2], [0.0, 4.43, 26.07], [-2.42, 4.46, 26.88], [6.35, 1.7, 25.87], [5.12, 0.01, 46.85], [0.0, 0.0, 45.63], [2.56, 4.43, 45.74], [5.12, 0.0, 44.4], [2.56, 4.44, 43.21], [0.01, 0.01, 41.94], [5.12, 0.01, 41.94], [2.56, 4.44, 40.67], [5.12, 0.01, 39.45], [0.01, 0.0, 38.18], [2.56, 4.43, 38.18], [5.12, 0.0, 36.91], [2.56, 4.44, 35.69], [0.01, 0.01, 34.42], [5.12, 0.01, 34.42], [2.56, 4.44, 33.15], [5.12, 0.01, 31.93], [0.01, 0.0, 30.8], [2.57, 4.44, 30.66], [5.25, 0.25, 29.36], [1.92, 4.41, 28.2], [0.0, 0.0, 27.47], [1.24, 6.52, 26.89], [3.03, 4.65, 25.87]], "largest_force_eV_per_A": 0.021}, "run_times": ["structure search with the learned potential PET-MAD and D3 (144 atoms): 231 s on 16 vCPUs (Intel Xeon).", "r²SCAN+rVV10 potentials and edges of a bulk crystal in our DFT code, 2 runs (3 to 8 atoms): 4 to 9 s each on 16 vCPUs (AMD EPYC, Intel Xeon).", "HSE06 band edges of a bulk crystal in our DFT code, 2 runs (3 to 8 atoms): 5 s each on 16 vCPUs (AMD EPYC, Intel Xeon).", "r²SCAN+rVV10 relaxation of a slab in our DFT code, 3 runs (72 to 144 atoms): 34 to 691 s each on 16 vCPUs (AMD EPYC).", "r²SCAN+rVV10 single point of a slab in our DFT code, 3 runs (72 to 144 atoms): 32 to 122 s each on 16 vCPUs (AMD EPYC)."]}